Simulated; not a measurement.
{"material": "amorphous Ge₃₂As₂₈Se₂₄.₈Te₁₅.₂", "family": "chalcogenide glasses", "design": {"Ge": 32, "As": 28, "Sb": 0, "Si": 0, "Ga": 0, "chalcogens": {"Se": 62, "Te": 38}}, "nominal_atomic_percent": {"Ge": 32, "As": 28, "Se": 24.8, "Te": 15.2}, "method": "One small cell of this glass, which a learned potential quenched from the melt. r²SCAN-D3 in the DFT code relaxed the atoms without spin, in a cell whose volume the potential had set, and HSE06 was run on the result. A gap lies between a cell's highest filled and lowest empty levels at Γ. The gap without tail states leaves about four orbitals per hundred atoms out of each band. The formation energy is from the elements' crystals, with no correction. The quench is many orders of magnitude faster than any real melt's, and the glass has no hydrogen or pores, so a deposited film may be denser or lighter. This composition may crystallise or unmix when it is really melted. In tests r²SCAN-D3 lowered the potential's resting cells by 20 to 75 meV/atom, so the potential's structures are approximate.", "check_against_measurements": "None of these values has been checked against measurements.", "atoms_in_the_cell": {"As": 22, "Ge": 25, "Se": 19, "Te": 12}, "shows_crystalline_order": false, "formation_energy_ev_per_atom": -0.011, "r2scan_gap_ev": 0.715, "r2scan_gap_without_tail_states_ev": 1.392, "hse06_gap_ev": 1.021, "hse06_gap_without_tail_states_ev": 1.778, "relaxation": {"converged": true, "steps": 38, "energy_change_ev": -3.398, "largest_force_left_ev_per_angstrom": 0.034}, "structure_from_the_learned_potential": {"cubic_cell_side_angstrom": 13.129, "positions_angstrom": {"As": [[12.203, 0.223, 7.229], [10.401, 2.838, 3.009], [10.257, 3.066, 6.342], [10.922, 3.019, 9.876], [0.928, 3.55, 7.371], [6.578, 8.226, 0.271], [12.933, 5.752, 7.365], [4.587, 12.822, 5.795], [11.872, 12.054, 10.473], [4.977, 9.267, 6.723], [2.12, 7.622, 4.758], [1.18, 0.382, 5.635], [13.05, 7.743, 3.704], [12.054, 10.438, 1.443], [0.513, 0.091, 9.21], [11.114, 0.521, 3.685], [7.988, 3.853, 5.791], [9.031, 5.852, 4.747], [8.035, 6.311, 0.974], [2.358, 10.191, 3.683], [0.416, 0.681, 3.252], [10.043, 1.393, 8.167]], "Ge": [[8.309, 7.23, 6.633], [3.908, 7.209, 3.065], [1.235, 6.631, 13.035], [13.017, 10.844, 12.329], [10.499, 7.686, 11.847], [0.928, 11.6, 2.179], [11.593, 10.824, 7.438], [10.153, 2.968, 0.551], [7.232, 1.18, 0.795], [0.172, 2.505, 9.521], [7.096, 6.412, 3.246], [6.122, 9.903, 10.276], [4.274, 2.658, 12.122], [10.829, 4.735, 8.074], [1.056, 11.078, 5.526], [8.554, 9.596, 0.673], [7.329, 12.822, 11.676], [12.047, 5.849, 4.994], [7.097, 10.571, 6.919], [2.376, 5.2, 11.199], [10.596, 12.384, 1.638], [5.755, 1.352, 10.611], [4.652, 2.552, 7.84], [5.674, 5.629, 9.655], [12.696, 5.919, 1.669]], "Se": [[4.716, 5.042, 12.088], [7.088, 7.807, 10.971], [5.927, 6.998, 6.904], [1.893, 11.884, 13.116], [6.982, 12.581, 5.693], [7.956, 3.238, 12.816], [8.949, 9.415, 5.972], [4.586, 2.121, 5.509], [5.068, 5.131, 3.246], [11.929, 10.561, 4.948], [8.425, 11.456, 2.133], [5.542, 11.245, 12.165], [9.696, 10.063, 11.803], [9.932, 7.767, 1.524], [9.356, 6.504, 8.672], [11.53, 4.683, 12.819], [4.153, 9.528, 9.003], [4.16, 0.53, 9.015], [7.747, 11.21, 9.112]], "Te": [[6.037, 8.813, 3.389], [1.603, 2.707, 11.802], [7.87, 2.414, 3.522], [0.29, 4.099, 3.472], [3.144, 4.7, 8.382], [4.125, 12.129, 3.293], [0.057, 8.343, 11.324], [6.979, 3.158, 9.062], [1.028, 9.909, 7.812], [4.684, 1.768, 1.344], [10.883, 0.674, 12.569], [3.113, 8.182, 0.752]]}}, "structure_relaxed_by_dft": {"cubic_cell_side_angstrom": 13.129, "positions_angstrom": {"As": [[12.119, 0.009, 7.317], [10.008, 2.824, 3.219], [9.466, 2.989, 6.555], [11.072, 3.037, 9.835], [1.114, 3.304, 7.29], [6.631, 8.212, 0.515], [13.01, 5.415, 7.131], [4.581, 12.514, 5.601], [11.802, 11.954, 10.409], [4.993, 9.122, 6.883], [2.045, 6.654, 4.441], [0.967, 0.42, 5.72], [12.875, 7.326, 3.71], [11.957, 10.658, 1.415], [0.54, 13.03, 9.196], [10.982, 0.603, 3.718], [7.201, 3.899, 7.135], [9.026, 5.547, 4.853], [8.305, 6.456, 1.106], [2.043, 10.249, 3.466], [0.29, 0.948, 3.374], [10.163, 1.308, 8.339]], "Ge": [[8.468, 7.118, 6.551], [3.961, 7.19, 2.891], [1.356, 6.77, 13.001], [12.957, 11.082, 12.333], [10.497, 7.749, 12.093], [0.783, 11.899, 2.169], [11.414, 10.543, 7.37], [10.045, 3.06, 0.78], [6.907, 1.506, 0.735], [0.285, 2.341, 9.463], [7.265, 6.331, 3.36], [6.259, 9.986, 10.343], [4.115, 2.715, 11.903], [10.832, 4.609, 7.928], [0.825, 11.075, 5.426], [8.57, 9.738, 0.724], [7.498, 13.117, 11.826], [12.184, 5.03, 4.649], [7.093, 10.439, 6.897], [2.247, 5.507, 11.043], [10.509, 12.571, 1.604], [5.953, 1.672, 10.54], [5.072, 2.528, 7.152], [5.316, 6.112, 10.077], [0.076, 5.838, 1.781]], "Se": [[4.44, 5.12, 12.271], [7.051, 7.79, 11.141], [6.084, 6.981, 7.089], [1.839, 12.139, 0.004], [6.988, 12.464, 5.677], [7.803, 3.653, 13.096], [8.779, 9.306, 5.682], [4.339, 1.707, 5.009], [5.18, 5.102, 2.956], [11.713, 10.558, 4.819], [8.309, 11.652, 2.064], [5.667, 11.418, 12.11], [9.677, 10.156, 11.829], [10.171, 8.074, 1.586], [9.745, 6.683, 8.535], [11.609, 4.839, 0.225], [4.264, 9.678, 9.112], [4.803, 0.727, 8.681], [8.065, 10.76, 9.023]], "Te": [[6.077, 8.695, 3.59], [1.446, 2.963, 11.794], [7.558, 1.909, 3.28], [1.639, 4.262, 3.342], [3.414, 4.486, 7.805], [4.224, 11.658, 3.144], [0.005, 8.489, 11.503], [7.231, 3.944, 9.768], [0.898, 9.745, 7.621], [4.313, 1.771, 1.153], [10.812, 0.929, 12.598], [3.256, 8.359, 0.612]]}}, "run_times": ["a learned potential's quench at 0.5 K/ps in LAMMPS, 4 melts to a run, 4 runs (399 to 400 atoms): 7,209 to 7,844 s each on 4 vCPUs (AMD EPYC).", "a learned potential's quench of 6 small cells in LAMMPS (79 atoms): 376 s on 4 vCPUs (AMD EPYC).", "r²SCAN-D3 relaxation, 6 runs (78 to 80 atoms): 139 to 637 s each on 16 vCPUs (AMD EPYC, Intel Xeon).", "r²SCAN-D3 single point, 6 runs (78 to 80 atoms): 9 to 33 s each on 16 vCPUs (AMD EPYC, Intel Xeon).", "HSE06 single point, 6 runs (78 to 80 atoms): 30 to 69 s each on 16 vCPUs (AMD EPYC, Intel Xeon)."]}